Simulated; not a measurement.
{"series": "Adsorption of RuCp2 on bixbyite In₂O₃(111)", "what_changes": "how the surface is ended", "about": "These values are gathered from the members' own records, and the series may have further members that aren't given here. A pair of members is compared in the methods that have both. The methods disagree on it if two put it in opposite orders, each by more than any stated margin, and it's otherwise too close to tell if one is within that margin. Signs are counted likewise. A percentage is null where the mean size is within the margin. Agreement between methods doesn't show that they're right.", "quantities": [{"quantity": "adsorption energy, in eV", "methods_and_checks": ["Plane-wave PAW DFT, with one adsorbate in a periodic slab's cell. A learned potential proposed the poses, r²SCAN+rVV10 relaxed the best, and the other functionals took its lowest structure, which they relaxed again on metals and left as it was elsewhere, so another form may be lower in them. Each value is for the lowest structure found in which the adsorbate stays whole, counted from the clean slab and the free adsorbate, and is negative for binding. A member that reacted in every start, or in effect in its lowest structure, is missing. Reactions weren't searched for and no barrier was calculated, so a member with no remark on a lower product may be only metastable too. Members can also differ in their cell, as each one's coverage shows, and unlike surfaces in their slab's thickness and in how fully they're ended."], "members": [{"member": "bare bixbyite In₂O₃(111)", "note": "0.6 per nm²; no bond to the surface; its class is unchecked against measurements", "r²SCAN+rVV10": -1.16, "rev-vdW-DF2": -0.9, "RPBE-D3": -0.87, "HSE06-D3": -1.17, "ωB97M-V": -1.17}, {"member": "fluorinated bixbyite In₂O₃(111), with 3.4 bridging F per nm²", "note": "0.6 per nm²; no bond to the surface; its class is unchecked against measurements", "r²SCAN+rVV10": -1.26, "rev-vdW-DF2": -1.01, "RPBE-D3": -0.97, "HSE06-D3": -1.27, "ωB97M-V": -1.25}, {"member": "fluorinated bixbyite In₂O₃(111), with 10.1 F per nm²", "note": "0.6 per nm²; no bond to the surface; its class is unchecked against measurements; its own record has a doubt", "r²SCAN+rVV10": -0.94, "rev-vdW-DF2": -0.75, "RPBE-D3": -0.64, "HSE06-D3": -0.87}, {"member": "hydroxylated bixbyite In₂O₃(111), with 3.4 bridging OH per nm²", "note": "0.6 per nm²; no bond to the surface; its class is unchecked against measurements", "r²SCAN+rVV10": -0.97, "rev-vdW-DF2": -0.73, "RPBE-D3": -0.75, "HSE06-D3": -1.02, "ωB97M-V": -1.0}], "agreement": {"margin": 0.05, "all methods": {"on_each_member's_sign": {"agree": 4, "disagree": 0}, "on_each_pair's_order": {"agree": 5, "disagree": 0, "too_close_to_tell": 1}}, "rev-vdW-DF2 against r²SCAN+rVV10": {"on_each_member's_sign": {"agree": 4, "disagree": 0}, "on_each_pair's_order": {"agree": 5, "disagree": 0, "too_close_to_tell": 1}, "mean_difference": 0.235, "mean_absolute_difference_as_percent_of_the_mean_size": 21.7, "mean_absolute_difference_in_changes_between_members_as_percent_of_their_mean_size": 19.1}, "RPBE-D3 against r²SCAN+rVV10": {"on_each_member's_sign": {"agree": 4, "disagree": 0}, "on_each_pair's_order": {"agree": 5, "disagree": 0, "too_close_to_tell": 1}, "mean_difference": 0.275, "mean_absolute_difference_as_percent_of_the_mean_size": 25.4, "mean_absolute_difference_in_changes_between_members_as_percent_of_their_mean_size": 20.9}, "HSE06-D3 against r²SCAN+rVV10": {"on_each_member's_sign": {"agree": 4, "disagree": 0}, "on_each_pair's_order": {"agree": 5, "disagree": 0, "too_close_to_tell": 1}, "mean_difference": 0.0, "mean_absolute_difference_as_percent_of_the_mean_size": 3.2, "mean_absolute_difference_in_changes_between_members_as_percent_of_their_mean_size": 31.3}, "ωB97M-V against r²SCAN+rVV10": {"on_each_member's_sign": {"agree": 3, "disagree": 0}, "on_each_pair's_order": {"agree": 3, "disagree": 0}, "mean_difference": -0.01, "mean_absolute_difference_as_percent_of_the_mean_size": 1.5, "mean_absolute_difference_in_changes_between_members_as_percent_of_their_mean_size": 13.8}}}]}